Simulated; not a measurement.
{"formula": "AgTa3S6", "space_group": "P6_3/mcm", "property": "Bader charges", "method": {"name": "r²SCAN, with Bader's analysis of the density", "program": "our DFT code", "known_error": "In our tests on over 100 crystals, our DFT code's and VASP's mean charges of an element differed by 0.01 e in the median, and by about 0.3 e at most, in perchlorates, where our DFT code's match a calculation with all the electrons."}, "notes": ["A Bader charge is not an oxidation state: in a salt it's usually smaller, and in an alloy it also counts how the atoms share the space.", "Our own script averages the atoms' charges, and gives any maximum of the density on a bond between two like atoms of a non-metal or metalloid to those atoms.", "Electrons between the atoms, as in an electride, count as an atom's unless the density has a maximum there.", "The values leave out spin–orbit coupling."], "structure": {"cell": {"a": 5.819, "c": 13.523}, "sites": [["Ag", "2b", 0, 0, 0], ["Ta", "2a", 0, 0, 0.25], ["Ta", "4c", "1/3", "2/3", 0.25], ["S", "12k", 0.3379, 0, 0.1361]], "relaxed_in": "r²SCAN", "starting_structure": "a guess, made by putting other elements into another crystal's structure, and relaxing or resizing it with learned potentials"}, "values": {"mean_charges_e": {"Ag": 0.57, "Ta": 1.8, "S": -1.0}, "mean_basin_volumes_Å3": {"Ag": 18.7, "Ta": 12.9, "S": 23.5}}, "ground_state": {"method": "r²SCAN", "program": "our DFT code", "energy_above_hull_meV_per_atom": 8, "magnetic_order": "none"}, "run_times": {"this_property": ["Our DFT code, r²SCAN single point with Bader charges (20 atoms, 324 k-points): 20 s on 16 vCPUs (AMD EPYC)."]}}